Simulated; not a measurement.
{"film": "amorphous In–Ga–Zn oxide (In:Ga:Zn = 10:1:1)", "defect": "one added Cl", "series": "Added Cl atoms in amorphous In–Ga–Zn oxide (In:Ga:Zn = 10:1:1), from site to site", "method": "Plane-wave PAW DFT in our DFT code, at the one k-point (¼, ¼, ¼) and at the film's own fixed lattice. r²SCAN found the structures, with the middle of a smooth cutoff at 330 eV in the searches and then at 540 eV. HSE06, DD-PBE0 and HISS are single points at those structures, at 510 eV. DD-PBE0 has 1/ε∞ = 0.25 of exact exchange, by the film's calculated ε∞, and HISS is a double range-separated hybrid. An even number of electrons was relaxed without spin, and then tested for a lower magnetic state in r²SCAN, but not in the hybrids. \"HSE06, relaxed\" is no single point, but has each structure converged again in HSE06. At each charge DFT relaxed starting structures about the site. Where a first round of those gave a form of the wanted sort, with an even number of electrons, a learned potential proposed more. The lowest form of that sort was taken, which needn't be the lowest in the cell. Where hops were searched, it then settled, step by step, into any lower minimum that it reaches with its charge kept, either over less than 0.2 eV or, if that minimum is no hop away, by a way no higher than its lowest hop. The film wasn't annealed about it. Only the ion Cl⁻ was searched, between the film's atoms or in the place of an O that it pushes out. The first starts lay within about 3.5 Å of the chosen O, and were followed wherever they relaxed to. A hop moves the defect by over 1.5 Å, or changes which anions are bonded to each other. It keeps its charge all the way, and in r²SCAN has a barrier back of at least 0.15 eV. Ways on which the charge leaves for a band weren't aimed at, and don't count. A move of under 2.5 Å counts only if the ion both loses a metal and gains one. Changing places with an O was hardly searched. A hop may only cross the void that it's in, and leaving that can take several times as much, so the lowest doesn't show how mobile it is. A hop's barrier is r²SCAN's highest saddle over the start, with no zero-point energy or correction for images. Where it has several, those within 0.1 eV of that one were tested too, and some lower ones, as where its prefactor is large. Its rate adds the waiting time over any of them that lengthens the wait by a quarter or more in some method. An untested one may still be the slowest. A rate is along that one way, and counts no time in any minimum but the start. A hop's end may fall further. A single hop may be undone, so these aren't the activation energies of diffusion. Climbing-image nudged elastic bands (NEBs) ran towards the likeliest neighbouring minima. A saddle was sought at each hump, and any that converged was relaxed down both sides, until saddles, or NEBs with no hump, joined the two ends, or a few rounds had run. The lowest hops found are given, with each sort of end in turn. Rates are from harmonic transition-state theory with quantum modes and no thermal expansion, times Skodje and Truhlar's tunnelling factor for a parabolic barrier. A prefactor is one saddle's rate divided by exp(−barrier/kT), so it includes the zero-point energy, which the barrier leaves out. Every method's rate has r²SCAN's prefactor, in which any other mode within 15 cm⁻¹ of zero counts as 15. The modes are the whole cell's, at the lower cutoff. Structures and charges are r²SCAN's. A way that was still unjoined after a few rounds of NEBs was dropped, unless those put it under every joined hop, in which case more were run. In, Ga and Zn count as bonded to O, F or N within 2.65, 2.35 and 2.5 Å, and to Cl within 0.35 more. Two anions are bonded within 2.1 Å, or 2.3 with Cl. A metal's count of O leaves out an added O₂. Its bond to O is broken or made if it passes that length by 0.15 Å on both sides.", "film's_making": "The film is modelled by 7 cubic, periodic and stoichiometric cells of 177 atoms, with no surface and no hydrogen of their own. A learned potential cooled each from a melt, at 30 K/ps from 1,900 to 700 K, at no pressure. Most compositions were cooled more slowly, but those like this one then tend to crystallise. 1 more of this film's cells was dropped for beginning to crystallise. r²SCAN relaxed the cells to zero pressure, though a cube keeps a shear stress of about 1 GPa, and aged them: it put a vacancy (neutral, and +2) or a proton at each O, or a hydride beside each metal atom, relaxed, undid that and relaxed again, and kept any form that was over 0.04 eV lower with no O–O or metal–metal bond. A wider search can still find lower ones. A sputtered or ALD film isn't made so, and its structure may differ.", "known_errors": "At 14 sites of seven such defects in two compositions, r²SCAN's search was repeated with about twice the starts and paths. Two, of F and Cl in an O's place, found lower starts and hadn't ended. Of the others' 14 lowest barriers, eight stayed within 0.05 eV, and six fell, by 3 to 23%, so a lower hop is often missed. Converged again in cells four times as large, in r²SCAN at the lower cutoff, 13 barriers moved by 0.06 eV (root mean square; 4% of their mean), and one of them by about 20%. Another, which moves 26 atoms, didn't converge there. At the same structures, 94 r²SCAN barriers, none of them O₂'s, differed in VASP by 0.05 eV (root mean square; 4% of their mean), and the oxide ion's by 9%. Against the RPA at the same structures, 131 barriers of F, Cl, N₂ and the oxide ion differed by 8% in r²SCAN, 4% in HSE06, 5% in DD-PBE0 and 14% in HISS (root mean squares, over their mean of 1.3 eV). These defects' prefactors weren't tested, and nor was the harmonic approximation.", "lab_check": "We know of no measured barrier or rate that is surely this defect's, so these values are unchecked.", "cell": {"atoms": "In60 Ga6 Zn6 O105", "side_Å": 13.35, "film's_density_g/cm³": 6.57}, "site": "cell 5, site 176, an O that was chosen at random, apart from its cell's others", "charges": [{"charge": "−1", "start": {"it_is": "a chloride ion", "its_anions": [{"atom": "Cl", "its_metals_(and_how_many_O_each_has)": "In at 2.49 Å (5 O), In at 2.51 Å (5 O)", "Bader_charge_e": -0.66}]}, "search": "21 relaxations at neighbouring places, 38 NEBs and 14 saddles, some of which may be the same", "hops": [{"hop": "Cl moves to another place", "its_move_Å": 2.66, "its_metals": {"kept": "In", "lost": "In", "gained": "In2Zn"}, "saddles_on_the_way": 2, "film's_change": {"furthest_move": "O by 2.70 Å", "move_over_0.5_Å": "5 O, 1 Cl, 1 Ga, 1 Zn and 1 In", "bonds_broken": "7 In–O, 1 Ga–O and 2 Zn–O", "bonds_made": "3 In–O, 1 Ga–O and 2 Zn–O"}, "saddle": {"its_unstable_mode_moves_most": "Cl", "its_anions": [{"atom": "Cl", "its_metals_(and_how_many_O_each_has)": "In at 2.48 Å (6 O), In at 2.56 Å (5 O), In at 2.81 Å (5 O), In at 2.86 Å (6 O)", "Bader_charge_e": -0.67}], "atoms_within_3.5_Å_of_the_moving_Cl_xyz": "Cl 0.00 0.00 0.00; In 2.07 1.36 0.08; In -1.44 -1.83 1.06; O 0.38 2.61 -0.28; In 1.10 -2.12 -1.47; O -0.50 -1.22 -2.50; O -1.40 -0.18 2.45; Zn -0.98 2.12 -1.63; In -0.85 2.17 1.66; O 0.13 -2.89 0.19; O 2.74 -0.79 -0.69; O -2.25 1.93 -0.04; O -2.94 -1.25 -0.35; O 2.07 1.51 -2.32", "imaginary_wavenumber_cm⁻¹": 68}, "end": {"it_is": "a chloride ion", "its_anions": [{"atom": "Cl", "its_metals_(and_how_many_O_each_has)": "Zn at 2.41 Å (4 O), In at 2.64 Å (5 O), In at 2.65 Å (5 O), In at 2.72 Å (5 O)", "Bader_charge_e": -0.67}]}, "end_over_the_start_eV": {"r²SCAN": 2.0, "HSE06": 1.88, "DD-PBE0": 1.89, "HISS": 1.88, "HSE06, relaxed": 1.89}, "barrier_eV": {"r²SCAN": 2.17, "HSE06": 2.15, "DD-PBE0": 2.15, "HISS": 2.23, "HSE06, relaxed": 2.14}, "barrier's_range_across_methods": {"eV": 0.08, "percent_of_their_mean": 4}, "repeats": [{"method": "r²SCAN in VASP 6.6.1, with its usual PAW potentials (In_d, Ga_d, Zn, O and Cl), at 600 eV and at the same k-point and structures. Where a filled level lies within 0.5 eV of the conduction edge, the lower of a singlet and a triplet is taken. A charged cell's PBEsol start warns of BRMIX, as it begins from neutral atoms.", "barrier_eV": 2.2}], "zero-point_change_eV": -0.01, "rates": {"100 °C": {"prefactor_THz": 38.0, "log10_of_the_rate_per_second": {"r²SCAN": -15.7, "HSE06": -15.4, "DD-PBE0": -15.5, "HISS": -16.5, "HSE06, relaxed": -15.4}, "range_in_decades": 1.1}, "250 °C": {"prefactor_THz": 41.0, "log10_of_the_rate_per_second": {"r²SCAN": -7.3, "HSE06": -7.1, "DD-PBE0": -7.1, "HISS": -7.9, "HSE06, relaxed": -7.1}, "range_in_decades": 0.8}, "400 °C": {"prefactor_THz": 42.0, "log10_of_the_rate_per_second": {"r²SCAN": -2.6, "HSE06": -2.4, "DD-PBE0": -2.5, "HISS": -3.1, "HSE06, relaxed": -2.4}, "range_in_decades": 0.6}}}, {"hop": "Cl moves to another place", "its_move_Å": 4.09, "its_metals": {"kept": "none", "lost": "In2", "gained": "In"}, "saddles_on_the_way": 2, "film's_change": {"furthest_move": "Cl by 4.09 Å", "move_over_0.5_Å": "1 Cl, 10 O, 1 Ga, 1 Zn and 1 In", "bonds_broken": "7 In–O, 1 Ga–O and 1 Zn–O", "bonds_made": "2 In–O, 1 Ga–O and 1 Zn–O"}, "saddle": {"its_unstable_mode_moves_most": "Cl", "its_anions": [{"atom": "Cl", "its_metals_(and_how_many_O_each_has)": "Ga at 2.42 Å (4 O), In at 2.74 Å (5 O), In at 2.78 Å (5 O), In at 2.85 Å (5 O)", "Bader_charge_e": -0.7}], "atoms_within_3.5_Å_of_the_moving_Cl_xyz": "Cl 0.00 0.00 0.00; Ga -1.81 0.50 1.53; O 2.10 1.71 0.21; In 2.64 -0.10 -0.74; O -1.08 -1.72 -1.88; In 0.11 -2.75 -0.43; O -0.26 0.94 2.62; O -2.45 1.39 -0.02; O 2.01 -1.99 -0.06; In -2.60 -0.55 -1.02; O -2.57 -1.13 1.03; O 1.46 0.58 -2.58; In 0.90 2.46 -1.57; In 1.06 2.61 1.90", "imaginary_wavenumber_cm⁻¹": 88}, "end": {"it_is": "a chloride ion", "its_anions": [{"atom": "Cl", "its_metals_(and_how_many_O_each_has)": "In at 2.42 Å (5 O)", "Bader_charge_e": -0.67}]}, "end_over_the_start_eV": {"r²SCAN": 1.35, "HSE06": 1.33, "DD-PBE0": 1.34, "HISS": 1.42, "HSE06, relaxed": 1.31}, "barrier_eV": {"r²SCAN": 2.45, "HSE06": 2.49, "DD-PBE0": 2.5, "HISS": 2.73, "HSE06, relaxed": 2.49}, "barrier's_range_across_methods": {"eV": 0.28, "percent_of_their_mean": 11}, "zero-point_change_eV": -0.02, "rates": {"100 °C": {"prefactor_THz": 4.1, "log10_of_the_rate_per_second": {"r²SCAN": -20.5, "HSE06": -21.0, "DD-PBE0": -21.1, "HISS": -24.3, "HSE06, relaxed": -21.0}, "range_in_decades": 3.8}, "250 °C": {"prefactor_THz": 3.7, "log10_of_the_rate_per_second": {"r²SCAN": -11.0, "HSE06": -11.4, "DD-PBE0": -11.5, "HISS": -13.8, "HSE06, relaxed": -11.4}, "range_in_decades": 2.7}, "400 °C": {"prefactor_THz": 3.5, "log10_of_the_rate_per_second": {"r²SCAN": -5.8, "HSE06": -6.1, "DD-PBE0": -6.2, "HISS": -7.9, "HSE06, relaxed": -6.1}, "range_in_decades": 2.1}}, "notes": ["Much of the cell rearranges on the way, so its barrier and prefactor may depend strongly on the cell's size."]}], "barriers_of_the_other_hops_that_were_found,_in_r²SCAN_at_the_lower_cutoff_eV": [2.81, 2.98]}], "note_on_the_runs": "A run of rough relaxations has up to four, with the time of all and the steps of the longest.", "run_times": ["rough r²SCAN relaxations of a search, in our DFT code, 6 runs (178 atoms): 307 to 1,356 s each on 4 vCPUs (AMD EPYC, AMD EPYC 9755, Intel Xeon).", "rough r²SCAN bands, with their saddles and descents, in our DFT code, 38 runs (178 atoms): 306 to 4,448 s each on 4 vCPUs (AMD EPYC, AMD EPYC 9755, Intel Xeon).", "r²SCAN saddle search and single point, in our DFT code, 2 runs (178 atoms): 349 to 437 s each on 8 vCPUs (AMD EPYC 9755).", "single points in HSE06, DD-PBE0, HISS, with the search for lower states, in our DFT code, 4 runs (178 atoms): 41 to 56 s each on one H100.", "HSE06 saddle search and single point, in our DFT code, 2 runs (178 atoms): 33 to 35 s each on one H100.", "r²SCAN relaxation and single point, in our DFT code, 2 runs (178 atoms): 264 to 279 s each on 8 vCPUs (AMD EPYC 9755).", "HSE06 relaxation and single point, in our DFT code, 2 runs (178 atoms): 23 to 36 s each on one H100.", "the whole cell's rough r²SCAN force constants, by finite differences, in our DFT code, 3 runs (178 atoms): 220 to 235 s each on one H100."]}